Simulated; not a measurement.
{"formula": "Ba3Sr2Si2N6", "space_group": "C2/c", "property": "lattice thermal conductivity", "of": {"temperature_K": 600}, "method": {"name": "the phonons' Boltzmann equation with three-phonon, four-phonon and isotope scattering, and wave-like tunnelling between branches, on forces from r²SCAN", "program": "The DFT code, phono3py 4.13 and FourPhonon 1.3, with our own scripts for the force constants", "known_error": "In our test of r²SCAN near 300 K on 44 crystals that are bonded in three dimensions, it lay typically 13% above single crystals' measured values and 50% above polycrystals', and one in ten was off by a factor of 2."}, "notes": ["Ba and Sr are ordered here on sites with like surroundings, over which a real sample may mix them at random. The conductivity is the ordered model's. Scattering by disorder is left out, so the disordered alloy's may be several times lower, above all where it mixes unlike masses.", "The conductivity is a mean over directions, for the perfect lattice as it is at 0 K, whether or not that survives to this temperature.", "The force constants were fitted to the forces in 70 randomly displaced supercells, with Born charges found by perturbation theory with r²SCAN.", "The strongest bonds set the cubic forces' share, which says little of a loosely held atom.", "The carriers' medians are weighted by the heat that each mode carries, and that of the free path needn't be the product of the other two. These medians follow whichever modes still carry the heat, so more scattering can raise them.", "Branches are counted from the lowest at each wavevector.", "The phonons' mesh has 210 wavevectors, and a listed mode's share of the heat is that of all its equivalent wavevectors together. The modes nearest Γ also stand for the longer waves that the mesh misses, so their shares, and those of the lowest frequencies, depend on the mesh. The four-phonon rates are sampled at random, so the lifetime and share of a mode that is scattered mostly that way can be far off.", "Tunnelling between branches is in the conductivity, and is left out of the shares of the heat and of the medians.", "An element's sites are numbered in the order in which the structure lists them.", "Wavevectors q are in the reciprocal axes of the conventional cell.", "The remaining notes are on the crystal's structure and ground state.", "The gap in r²SCAN is typically 20 to 30% too narrow, by our tests."], "values": {"conductivity_W_per_m_K": 1.2, "conductivity_by_axis_W_per_m_K": {"a": 1.4, "b": 1.1, "c": 1.2}, "principal_conductivities_W_per_m_K": [1.1, 1.1, 1.4], "isotopically_pure_conductivity_W_per_m_K": 1.2, "conductivity_in_100_nm_grains_W_per_m_K": 1.1, "conductivity_by_axis_within_one_100_nm_grain_W_per_m_K": {"a": 1.2, "b": 0.99, "c": 1.1}, "frequency_below_which_heat_is_carried_in_100_nm_grains_cm-1": {"50%": 55, "90%": 383}, "percent_of_heat_by_the_lowest_three_branches_in_100_nm_grains": 45, "lattice_thermal_diffusivity_mm2_per_s": 0.58, "isochoric_heat_capacity_MJ_per_m3_K": 2.11, "heat_carriers": {"median_free_path_nm": 6.8, "median_speed_km_per_s": 2.0, "median_lifetime_ps": 3.8, "percent_of_heat_capacity_that_carries_half_the_heat": 0.95}, "frequency_below_which_heat_is_carried_cm-1": {"50%": 49, "90%": 317}, "percent_of_heat_by_frequency_cm-1": {"0 to 100": 75, "100 to 200": 11, "200 to 300": 3, "300 to 400": 3, "400 to 500": 1, "500 to 600": 1, "600 to 700": 1, "700 to 800": 4, "over 800": 1}, "percent_of_heat_by_branch": {"1": 20, "2": 21, "3": 11, "4": 5, "5": 5, "6": 2, "7 to 78": 37}, "modes_that_carry_the_most_heat": [{"branch": 3, "at": "q = (1/5, 0, 0)", "equivalent_wavevectors": 2, "frequency_cm-1": 35, "speed_km_per_s": 5.2, "lifetime_ps": 8.4, "percent_of_heat": 3.5}, {"branch": 3, "at": "q = (0, 1/7, 0)", "equivalent_wavevectors": 2, "frequency_cm-1": 30, "speed_km_per_s": 4.2, "lifetime_ps": 9.5, "percent_of_heat": 2.8}, {"branch": 2, "at": "q = (0, 1/7, 0)", "equivalent_wavevectors": 2, "frequency_cm-1": 20, "speed_km_per_s": 2.9, "lifetime_ps": 20, "percent_of_heat": 2.7}, {"branch": 1, "at": "q = (0, 1/7, 0)", "equivalent_wavevectors": 2, "frequency_cm-1": 16, "speed_km_per_s": 2.2, "lifetime_ps": 33, "percent_of_heat": 2.6}, {"branch": 1, "at": "q = (1/5, 0, 0)", "equivalent_wavevectors": 2, "frequency_cm-1": 16, "speed_km_per_s": 2.4, "lifetime_ps": 30, "percent_of_heat": 2.6}, {"branch": 2, "at": "q = (0, 0, 1/3)", "equivalent_wavevectors": 2, "frequency_cm-1": 23, "speed_km_per_s": 2.5, "lifetime_ps": 14, "percent_of_heat": 2.0}, {"branch": 2, "at": "q = (1/5, 1/7, 0)", "equivalent_wavevectors": 4, "frequency_cm-1": 26, "speed_km_per_s": 2.5, "lifetime_ps": 11, "percent_of_heat": 1.9}, {"branch": 1, "at": "q = (1/5, 1/7, 0)", "equivalent_wavevectors": 4, "frequency_cm-1": 23, "speed_km_per_s": 2.4, "lifetime_ps": 11, "percent_of_heat": 1.9}], "heat_capacity_weighted_anharmonic_linewidth_percent_of_frequency": 3.9, "cubic_forces_at_classical_thermal_displacements_percent_of_harmonic": 21, "four_phonon_percent_of_heat_carrying_phonons_scattering": 16, "tunnelling_percent_of_conductivity": 29}, "structure": {"cell": {"a": 10.289, "b": 6.895, "c": 13.564, "beta": 100.5}, "sites": [["Ba", "4e", 0, 0.1032, 0.25], ["Ba", "8f", 0.0576, 0.2336, 0.9918], ["Sr", "8f", 0.1548, 0.4377, 0.7128], ["Si", "8f", 0.2235, 0.3561, 0.4241], ["N", "8f", 0.0683, 0.4482, 0.3744], ["N", "8f", 0.1601, 0.0841, 0.6509], ["N", "8f", 0.2168, 0.0943, 0.4447]], "relaxed_in": "r²SCAN", "starting_structure": "a guess, made by putting other elements into another crystal's structure, and relaxing or resizing it with learned potentials"}, "ground_state": {"method": "r²SCAN", "program": "dft", "energy_above_hull_meV_per_atom": 0, "magnetic_order": "none"}, "notes_on_the_results": {"notes": ["The direction of the lowest principal value lies along b.", "The conductivity would be 15% higher without four-phonon scattering, and unchanged in the relaxation-time approximation.", "Our own correction for the longest sound waves, which phono3py's mesh samples poorly, gives 11% of the conductivity.", "The grains' walls are taken to scatter every phonon. The conductivity in grains includes 0.36 W/(m K) of tunnelling, which was calculated again with the walls' scattering added to the modes' widths. The values by axis within one grain include tunnelling.", "Tunnelling isn't calculated again for the mean values without four-phonon scattering and with one isotope of each element, but is held at 0.36 W/(m K).", "By the fitted force constants, the lowest optical mode at Γ is 49 cm⁻¹, moving the atoms mostly along a, with 94% of its kinetic energy on Ba (93% on Ba2); and the lowest mode of the waves that double the cell, at q = (0, 0, 1/2), is 30 cm⁻¹, with 64% of its kinetic energy on Ba (50% on Ba2 and 14% on Ba1) and 23% on Sr. Under 40 cm⁻¹ the fit can be off by tens of cm⁻¹, and can hide a weak instability. A mode can be low because its atoms are heavy, so these shares needn't show which atom is held most loosely.", "A separate calculation of its harmonic spectrum, by frozen waves, found no imaginary mode at its own wavevectors."]}, "run_times": {"this_property": ["Drawing of randomly displaced supercells: 3 s on 4 vCPUs (AMD EPYC).", "r²SCAN single point, 74 runs: from 10 s (78 atoms, 2×2×2 k-mesh) to 78 s (130 atoms, 6 k-points) on 16 vCPUs, summing to 35 min.", "r²SCAN DFPT permittivity and Born charges with their ground state (26 atoms, 32 k-points, further k-points of its own for the field's response): 42 s on 16 vCPUs (Intel Xeon).", "phono3py and FourPhonon, phonon Boltzmann transport with three-phonon scattering and randomly sampled four-phonon processes, after a fit of force constants to given forces (26 atoms, 210 three-phonon q-points): 7.1 min on 16 vCPUs (AMD EPYC).", "Together these used 11 vCPU-hours."]}}